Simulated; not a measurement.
{"reaction": "AlH(CH3)2 + HN(CH3)2 → AlH(N(CH3)2)(CH3) + CH4", "what": "Protolysis in the gas: the N(CH3)2 of HN(CH3)2 takes the place of CH3 on Al, and that leaves with its H.", "about": "One reaction of two uncharged molecules in the gas. The first is a precursor for atomic layer or chemical vapour deposition, a fragment of one or the product of its earlier exchanges, and the other a co-reactant, etchant, by-product or radical that it may meet. Such reactions run where doses overlap, and are only analogues of those on a surface. The reaction was listed by rule, so the same pair may react faster in another way, and its molecules may never have been made. Each is taken as a monomer, though some, such as BH3 and many of Al's, dimerise. Formulas show which atoms are joined, and no multiple bonds.", "method": {"program": "PySCF 2.15.1, in Gaussian basis sets with density fitting. Elements beyond Kr have scalar-relativistic core potentials, and lighter ones no relativity.", "search": "The learned potential OrbMol-v2 searched each molecule's shapes, conformers and spins. It sought the path from random guesses with the bonds half made, and by drawing the free molecules together, and followed each saddle down on both sides. Isomers of one complex are taken to interconvert freely.", "structures": "The lowest few forms of each molecule and the lowest path's saddles were relaxed in ωB97X-D3(BJ), in def2-TZVP with def2-SVP on C and H. So were that path's intermediates, and the reactants' complex and the deepest one where the potential binds them by over 34 kJ/mol, in one whole spin. That functional also gave the harmonic vibrations (by finite differences), the dipoles, the Mayer bond orders and the Hirshfeld charges, whose free atoms are spherical, spin-restricted Hartree–Fock ones.", "energies": "Single points on those structures in def2-TZVPD, with no counterpoise correction. ωB97M-V is the main method, and each molecule has the spin that is lowest in it. Open shells are unrestricted, and so is a singlet saddle, pair's complex or molecule with a partly filled d shell, where ωB97X-D3(BJ) finds that lower. Those states were tested for stability only in that functional, from which the others start. The d⁰ molecules of Cr, Ru and Os were tested too, unless a doubt says otherwise, but are taken as open shells only where all four functionals prefer that by 8 kJ/mol or more, since exact exchange favours it. Other singlet molecules are restricted and untested. r²SCAN has no exact exchange, and usually puts barriers too low. Spin–orbit coupling is left out, but for the levels of free O, OH and halogen atoms, which are from separate first-order PBE0 runs in our DFT code.", "CCSD(T)": "On restricted Hartree–Fock orbitals with a frozen core, in def2-TZVPP, plus MP2's change on going to def2-QZVPP. It isn't extrapolated to a complete basis. Transition metals' outer s and p shells, and the d shells of Ga to Br and In to I, are correlated in these valence bases with no counterpoise correction, which overbinds their saddles and complexes (by up to 26 kJ/mol, or 39%, in a few tests in MP2).", "thermal_terms": "Ideal gases at 1 bar, of rigid rotors with unscaled harmonic vibrations, each in one conformer. The entropy of modes under about 100 cm⁻¹ is damped by Grimme's formula. All the methods share these terms.", "rates": "Transition-state theory from the free reactants over each saddle, with Eckart's tunnelling. That is in series with their meeting, as hard spheres 5 Å across, and with the products' parting, by detailed balance with such a meeting (or for a single product, with its falling apart at kT/h). They're forward rates, in the limit of high pressure, with any complex in a steady state. An error of 10 kJ/mol changes one eightfold at 300 °C. The shared entropies' error can be tenfold too, and isn't in the spread."}, "known_errors": ["Against measurements on small molecules, ωB97M-V missed three of our five marks. Its reaction enthalpies are off by 7 kJ/mol on average (8%) in 27 cases with no transition metal, which passed, and by 20 (24%) in 14 with one, which missed. Its 16 rates of abstraction are off threefold on average, which passed. Its 12 other rates are off twentyfold, and their changes between like cases by 106%, which missed. The worst are its only two of transition metals: Ti(NMe2)4 with NH3 is ten million times too slow, for no known reason, and Fe(CO)4 with H2, which changes spin, 20,000 times too fast. Its 20 activation energies are off by 7 kJ/mol (42%), which missed. In that order CCSD(T), which lacks that Ti case, is off by 6%, 16%, elevenfold, eightfold and 21%. Four more cases have no calculated rate. Nearly all the rates are of silanes and germanes, and none is of Mo, W, Ru, Rh or Ir, nor of an exchange between centres, a silylation, an addition to an oxo or a transfer of O.", "In 47 random cases with a rate, most of them small, a separate search from other random starts gave one over ten times higher in 1 (2%), by 300,000 times, and over ten times lower in 2.", "DFT refines only the potential's lowest saddle for a stage, unless that fails. "], "molecules": {"AlH(CH3)2": {"spin": "singlet", "reacting_bonds": ["Al–C 1.95 Å, order 1.06"], "charges_e": ["Al +0.55"], "dipole_D": 0.75, "symmetry_number": 2}, "HN(CH3)2": {"spin": "singlet", "reacting_bonds": ["H–N 1.01 Å, order 0.98"], "dipole_D": 1.07, "symmetry_number": 1}, "AlH(N(CH3)2)(CH3)": {"spin": "singlet", "reacting_bonds": ["Al–N 1.78 Å, order 1.17"], "charges_e": ["Al +0.53"], "dipole_D": 0.88, "symmetry_number": 1}, "CH4": {"spin": "singlet", "reacting_bonds": ["H–C 1.10 Å, order 1.00"], "dipole_D": 0.0, "symmetry_number": 12}}, "reaction_enthalpy_at_298_K_kJ_mol": {"ωB97M-V": -101.1, "PW6B95-D3(BJ)": -103.6, "PBE0-D3(BJ)": -98.6, "r²SCAN-D4": -105.4, "CCSD(T)": -105.1, "range": "6.8 kJ/mol, 7% of their mean size", "signs": "agree"}, "of_which_zero_point_kJ_mol": 0.0, "reaction_entropy_at_298_K_J_mol_K": -39.3, "ωB97M-V_reaction_free_energy_at_1_bar_kJ_mol": {"100 °C": -86.6, "200 °C": -83.0, "300 °C": -79.3, "400 °C": -75.7}, "paths": [{"whole_spin": "singlet", "tries": 128, "path": "The lowest found. A lower one may exist.", "stages": [{"saddle_between": "the reactants' complex and the products' complex, by descents on the potential, whose saddle is like this one", "imaginary_mode_cm-1": "1498i", "enthalpy_over_the_free_reactants_at_298_K_kJ_mol": {"ωB97M-V": 9.0, "PW6B95-D3(BJ)": 7.8, "PBE0-D3(BJ)": -5.1, "r²SCAN-D4": -12.9, "CCSD(T)": 8.6, "range": "21.9 kJ/mol, 252% of their mean size", "signs": "differ"}, "of_which_zero_point_kJ_mol": -3.8, "entropy_at_298_K_J_mol_K": -174.2, "parting": ["Al–C 2.18 Å, order 0.57", "H–N 1.36 Å, order 0.34"], "forming": ["Al–N 1.91 Å, order 0.65", "H–C 1.40 Å, order 0.48"], "other_bonds_between_the_two": ["Al–H 1.79 Å, order 0.19"], "charge_on_the_first_reactants_atoms_e": -0.03, "structure_Å": "Al 0.00 0.00 0.00; C 1.89 0.24 0.44; H 2.14 -0.21 1.41; H 2.19 1.30 0.48; H 2.54 -0.25 -0.31; C -1.12 1.57 1.02; H -0.80 0.97 1.90; H -0.69 2.58 1.18; H -2.21 1.62 1.09; H -0.79 -1.36 0.25; C -1.70 0.38 -2.34; H -1.35 -0.36 -3.09; H -2.41 -0.14 -1.68; H -2.25 1.17 -2.88; N -0.60 0.92 -1.57; H -0.98 1.45 -0.37; C 0.33 1.72 -2.35; H -0.20 2.54 -2.89; H 0.86 1.12 -3.11; H 1.09 2.18 -1.70"}], "lowest_complexes_found": [{"what": "the reactants' complex", "enthalpy_over_the_free_reactants_at_298_K_kJ_mol": {"ωB97M-V": -121.7, "PW6B95-D3(BJ)": -118.1, "PBE0-D3(BJ)": -121.5, "r²SCAN-D4": -124.1, "range": "6.0 kJ/mol, 5% of their mean size", "signs": "agree"}, "entropy_at_298_K_J_mol_K": -178.5, "parting": ["Al–C 1.98 Å, order 1.03", "H–N 1.02 Å, order 0.94"], "forming": ["Al–N 2.06 Å, order 0.49", "H–C 3.21 Å, order 0.00"], "charge_on_the_first_reactants_atoms_e": -0.33}]}], "rates": {"°C": [100, 200, 300, 400], "log10_rate_constant_cm3_per_molecule_and_s": {"ωB97M-V": [-16.3, -16.0, -15.7, -15.5], "PW6B95-D3(BJ)": [-16.2, -15.9, -15.6, -15.4], "PBE0-D3(BJ)": [-14.8, -14.7, -14.6, -14.5], "r²SCAN-D4": [-13.7, -13.9, -13.9, -13.9], "CCSD(T)": [-16.3, -15.9, -15.7, -15.5], "range": [2.6, 2.1, 1.8, 1.6]}, "ωB97M-V_log10_chance_per_collision": [-6.9, -6.7, -6.4, -6.2], "ωB97M-V_limited_at_300_°C_by": "a saddle", "ωB97M-V_tunnelling_factor_at_the_highest_saddle": [2.8, 2.0, 1.6, 1.4]}, "run_times": ["search over shapes, conformers and spins, with the learned potential OrbMol-v2, 4 runs (5 to 15 atoms): 9 to 47 s each on 4 vCPUs (AMD EPYC, Intel Xeon).", "ωB97X-D3(BJ) relaxations and vibrations, and single points in four functionals, in PySCF, 3 runs (5 to 10 atoms): 15 to 106 s each on 4 vCPUs (AMD EPYC).", "ωB97X-D3(BJ) relaxations and vibrations, and single points in four functionals, in PySCF (15 atoms): 283 s on 8 vCPUs (Intel Xeon).", "search for a reaction's path, with the learned potential OrbMol-v2, 2 runs (20 atoms): 474 to 666 s each on 16 vCPUs (AMD EPYC).", "ωB97X-D3(BJ) saddle search and vibrations, and single points in four functionals, in PySCF (20 atoms): 699 s on 8 vCPUs (AMD EPYC).", "ωB97X-D3(BJ) relaxation of a complex, its vibrations, and single points in four functionals, in PySCF (20 atoms): 689 s on 8 vCPUs (AMD EPYC).", "CCSD(T) in a triple-zeta basis, and MP2 in that and a quadruple-zeta one, in PySCF, 2 runs (15 to 20 atoms): 472 to 1,883 s each on 16 vCPUs (AMD EPYC).", "CCSD(T) in a triple-zeta basis, and MP2 in that and a quadruple-zeta one, in PySCF, 3 runs (5 to 10 atoms): 7 to 158 s each on 4 vCPUs (AMD EPYC)."]}